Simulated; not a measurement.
{"formula": "LaSiF7", "space_group": "P2_1/m", "property": "phonon spectrum", "method": {"name": "harmonic phonons by finite displacements in r²SCAN", "program": "Our DFT code for the forces and phonopy 4.13 for the interpolation, with our own scripts for the force constants and sums", "known_error": "In our tests of r²SCAN, 11 of 136 crystals with a measured structure had an imaginary mode, and in 7 crystals whose lowest mode was at 20i to 73i cm⁻¹, VASP's lay within 9 cm⁻¹ of it."}, "notes": ["The force constants are from frozen waves at 8 distinct wavevectors, on a superlattice that is at least 9 Å across.", "The LO–TO splitting is from Born charges and ε∞ found by perturbation theory in our DFT code with r²SCAN.", "The optical frequencies at Γ are without the shift of the longitudinal modes.", "The zone's boundary is listed only where a wave doubles the cell.", "The dispersion's lines are in the reciprocal axes of the conventional cell, and run from Γ up to the wave that doubles the primitive cell. A point with * is interpolated, which is least sure for the lowest branches, and can make a real mode imaginary. At ζ = 0 the longitudinal modes have their shift for that direction. On a superlattice under 10 Å across, a low mode with * can be off by half or more, as one was in our test of HfVGe.", "A negative frequency is an imaginary one.", "Wavevectors q are in the reciprocal axes of the conventional cell.", "The remaining notes are on the crystal's structure and ground state.", "The gap of a halide in r²SCAN is typically 25 to 35% too narrow, by our tests."], "caution": "Some of these results are doubtful; see the notes after them.", "structure": {"cell": {"a": 6.22, "b": 4.983, "c": 7.948, "beta": 101.75}, "sites": [["La", "2e", 0.1689, 0.25, 0.1838], ["Si", "2e", 0.3025, 0.25, 0.7155], ["F", "2e", 0.2628, 0.25, 0.4991], ["F", "2e", 0.343, 0.25, 0.9341], ["F", "2e", 0.8862, 0.25, 0.9368], ["F", "4f", 0.108, 0.0121, 0.7067], ["F", "4f", 0.498, 0.0136, 0.7255]], "relaxed_in": "r²SCAN", "starting_structure": "a guess, made by putting other elements into another crystal's structure, and relaxing or resizing it with learned potentials"}, "values": {"has_imaginary_modes": true, "most_imaginary_frequency_cm-1": -47, "most_imaginary_at": "q = (1/2, 0, 0)", "highest_frequency_cm-1": 861, "optical_frequencies_at_gamma_cm-1": [13, 43, 46, 49, 71, 79, 100, 121, 124, 133, 136, 152, 164, 168, 182, 194, 207, 210, 221, 237, 250, 258, 264, 285, 289, 303, 319, 370, 383, 388, 397, 403, 408, 477, 477, 478, 484, 485, 485, 495, 496, 508, 562, 690, 701, 705, 705, 707, 719, 739, 748], "highest_longitudinal_frequency_at_gamma_cm-1": 861, "frequencies_at_zone_boundary_cm-1": {"q = (1/2, 0, 0)": [-47, 26, 60, 67, 84, 91, 95, 102, 104, 105, 109, 112, 119, 121, 149, 154, 162, 198, 203, 209, 226, 236, 240, 244, 263, 263, 276, 289, 316, 349, 374, 379, 392, 396, 400, 404, 472, 477, 478, 484, 484, 491, 501, 504, 505, 508, 689, 697, 705, 705, 708, 718, 804, 844], "q = (1/2, 0, 1/2)": [-45, 28, 64, 78, 88, 91, 92, 98, 102, 105, 105, 111, 118, 121, 157, 183, 185, 186, 194, 209, 220, 236, 244, 250, 261, 269, 276, 279, 318, 345, 374, 378, 394, 398, 399, 406, 472, 477, 478, 480, 483, 484, 486, 489, 502, 509, 688, 691, 704, 705, 708, 720, 820, 857], "q = (0, 0, 1/2)": [-23, 35, 35, 46, 47, 52, 78, 87, 101, 101, 108, 114, 129, 135, 151, 158, 178, 204, 206, 207, 210, 231, 243, 244, 260, 263, 284, 289, 305, 347, 376, 377, 389, 398, 406, 407, 477, 478, 484, 485, 487, 493, 500, 501, 506, 509, 701, 705, 708, 712, 738, 744, 754, 801], "q = (1/2, 1/2, 0)": [55, 55, 71, 71, 83, 83, 107, 107, 120, 120, 137, 137, 151, 151, 166, 166, 178, 178, 205, 205, 214, 214, 262, 262, 268, 268, 275, 275, 324, 324, 376, 376, 380, 380, 395, 395, 476, 476, 485, 485, 489, 489, 503, 503, 576, 576, 689, 689, 704, 704, 721, 721, 746, 746], "q = (0, 1/2, 0)": [72, 72, 83, 83, 96, 96, 120, 120, 127, 127, 142, 142, 149, 149, 164, 164, 172, 172, 213, 213, 220, 220, 262, 262, 272, 272, 276, 276, 313, 313, 380, 380, 384, 384, 393, 393, 480, 480, 489, 489, 490, 490, 497, 497, 513, 513, 689, 689, 704, 704, 718, 718, 797, 797], "q = (1/2, 1/2, 1/2)": [75, 75, 76, 76, 94, 94, 107, 107, 125, 125, 139, 139, 142, 142, 162, 162, 182, 182, 204, 204, 219, 219, 260, 260, 266, 266, 278, 278, 325, 325, 378, 378, 380, 380, 393, 393, 476, 476, 482, 482, 493, 493, 499, 499, 548, 548, 697, 697, 721, 721, 725, 725, 746, 746], "q = (0, 1/2, 1/2)": [76, 76, 88, 88, 109, 109, 115, 115, 132, 132, 138, 138, 149, 149, 164, 164, 174, 174, 213, 213, 222, 222, 262, 262, 268, 268, 276, 276, 318, 318, 381, 381, 385, 385, 394, 394, 474, 474, 478, 478, 485, 485, 499, 499, 513, 513, 686, 686, 703, 703, 719, 719, 813, 813]}, "dispersion_cm-1": {"(ζ, 0, 0)": {"ζ = 0": [0, 0, 0, 13, 43, 46, 49, 71, 79, 100, 121, 124, 133, 136, 152, 168, 169, 182, 207, 210, 217, 237, 248, 250, 258, 264, 285, 289, 303, 356, 370, 383, 389, 397, 403, 409, 477, 477, 478, 484, 485, 485, 496, 500, 508, 562, 690, 701, 705, 706, 707, 719, 748, 858], "ζ = 1/4*": [-34, 37, 38, 48, 54, 69, 75, 87, 90, 110, 112, 120, 128, 131, 139, 160, 176, 184, 207, 208, 222, 238, 243, 247, 260, 264, 280, 289, 310, 354, 372, 381, 391, 396, 401, 407, 474, 478, 481, 481, 484, 485, 496, 502, 507, 538, 688, 702, 703, 706, 707, 719, 776, 853], "ζ = 1/2": [-47, 26, 60, 67, 84, 91, 95, 102, 104, 105, 109, 112, 119, 121, 149, 154, 162, 198, 203, 209, 226, 236, 240, 244, 263, 263, 276, 289, 316, 349, 374, 379, 392, 396, 400, 404, 472, 477, 478, 484, 484, 491, 501, 504, 505, 508, 689, 697, 705, 705, 708, 718, 804, 844]}, "(0, ζ, 0)": {"ζ = 0": [0, 0, 0, 13, 46, 49, 71, 79, 86, 100, 124, 130, 136, 152, 164, 168, 182, 194, 207, 210, 219, 221, 242, 250, 260, 264, 285, 289, 303, 319, 371, 383, 388, 397, 403, 408, 477, 478, 480, 484, 485, 485, 495, 496, 508, 562, 689, 705, 705, 707, 719, 739, 748, 815], "ζ = 1/4*": [35, 53, 66, 74, 85, 89, 96, 99, 100, 114, 132, 132, 143, 151, 162, 164, 171, 187, 207, 210, 221, 225, 250, 258, 264, 268, 280, 283, 306, 318, 375, 382, 389, 392, 397, 398, 478, 481, 485, 485, 489, 490, 500, 502, 503, 529, 685, 700, 703, 713, 728, 735, 751, 814], "ζ = 1/2": [72, 72, 83, 83, 96, 96, 120, 120, 127, 127, 142, 142, 149, 149, 164, 164, 172, 172, 213, 213, 220, 220, 262, 262, 272, 272, 276, 276, 313, 313, 380, 380, 384, 384, 393, 393, 480, 480, 489, 489, 490, 490, 497, 497, 513, 513, 689, 689, 704, 704, 718, 718, 797, 797]}, "(0, 0, ζ)": {"ζ = 0": [0, 0, 0, 13, 43, 46, 49, 71, 79, 100, 121, 124, 133, 137, 152, 168, 182, 182, 207, 210, 211, 237, 237, 250, 258, 264, 285, 289, 303, 352, 370, 383, 392, 397, 403, 409, 477, 477, 478, 485, 485, 488, 495, 496, 508, 563, 701, 704, 705, 707, 719, 739, 748, 815], "ζ = 1/4*": [-16, 20, 32, 43, 46, 48, 63, 77, 84, 98, 112, 128, 129, 134, 154, 162, 179, 192, 206, 207, 214, 235, 239, 248, 259, 264, 285, 289, 304, 350, 372, 381, 390, 398, 404, 408, 477, 478, 483, 484, 485, 488, 495, 497, 506, 542, 701, 705, 706, 713, 728, 740, 748, 809], "ζ = 1/2": [-23, 35, 35, 46, 47, 52, 78, 87, 101, 101, 108, 114, 129, 135, 151, 158, 178, 204, 206, 207, 210, 231, 243, 244, 260, 263, 284, 289, 305, 347, 376, 377, 389, 398, 406, 407, 477, 478, 484, 485, 487, 493, 500, 501, 506, 509, 701, 705, 708, 712, 738, 744, 754, 801]}}, "density_of_states": {"bin_width_cm-1": 50, "percent_of_modes": [2, 11, 13, 8, 8, 10, 4, 10, 1, 14, 5, 0, 0, 3, 8, 2, 1, 0], "percent_imaginary": 0.3}, "mean_frequency_cm-1": null, "zero_point_energy_meV_per_atom": null, "vibrational_entropy_J_per_K_mol_atoms": null, "isochoric_heat_capacity_J_per_K_mol_atoms": null}, "ground_state": {"method": "r²SCAN", "program": "our DFT code", "energy_above_hull_meV_per_atom": 0, "magnetic_order": "none"}, "notes_on_the_results": {"notes": ["There are imaginary modes at 3 of the 8 wavevectors that were calculated. The lowest calculated mode is 47i cm⁻¹ at q = (1/2, 0, 0). It has 95% of its kinetic energy on F. F moves furthest. So the crystal would distort at 0 K, unless zero-point motion prevents it. Heat can make such a structure stable, which harmonic phonons can't show.", "The sums over the modes don't count as values, since they need every mode to be real. With every imaginary mode, which is 0.3% of all, taken as a real one of the same size, the sums over the zone give a mean frequency of 338 cm⁻¹, a zero-point energy of 62.8 meV per atom, and at 298 K an entropy of 22.3 and a heat capacity of 19.4 J/(K·mol of atoms). The lowest gap in the spectrum runs from 291 to 303 cm⁻¹."]}, "run_times": {"this_property": ["Our DFT code, r²SCAN single point, 33 runs (18 atoms, 64 k-points): 18 to 27 s each on 4 vCPUs (AMD EPYC), summing to 13 min.", "Our DFT code, r²SCAN single point, 104 runs (36 atoms, 32 k-points): 9 to 23 s each on 16 vCPUs, summing to 25 min.", "Our DFT code, r²SCAN DFPT permittivity and Born charges with their ground state (18 atoms, 40 k-points, further k-points of its own for the field's response): 13 s on 16 vCPUs (AMD EPYC).", "phonopy, phonon spectrum and thermal properties from given force constants (18 atoms): 6 s on 4 vCPUs (AMD EPYC).", "phonopy, phonon density of states from given force constants (18 atoms): 4 s on 4 vCPUs (AMD EPYC).", "phonopy, phonon dispersion from given force constants (18 atoms): 2 s on 4 vCPUs (AMD EPYC).", "Together these used 7.7 vCPU-hours."]}}